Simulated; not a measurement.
{"series": "The (111) films of TiAl (L10)", "what_changes": "the thickness", "about": "These values are gathered from the members' own records, and the series may have further members that aren't given here. A pair of members is compared in the methods that have both. The methods disagree on it if two put it in opposite orders, each by more than any stated margin, and it's otherwise too close to tell if one is within that margin. Signs are counted likewise. A percentage is null where the mean size is within the margin. Agreement between methods doesn't show that they're right.", "quantities": [{"quantity": "the ballistic conductance per area along [1-10], in 1/(fΩ m²)", "methods_and_checks": ["Plane-wave DFT in VASP, for perfect, free-standing cuts through the crystal, relaxed in r²SCAN in their shortest repeat, and scaled to each other method's lattice. Sizes are nominal. The ballistic conductance counts the open channels at 300 K, and isn't a resistivity. It hasn't been checked against measurements."], "members": [{"member": "0.23 nm, of AlTi", "note": "Its planes and directions are indexed in the four-atom, face-centred cell. It has moments in r²SCAN, unlike the bulk in these runs. r²SCAN tends to overestimate a metal's moments, so they may be too large or spurious.", "r²SCAN": 1.17, "PBEsol": 1.47, "RPBE": 1.31}, {"member": "0.46 nm, of Al2Ti2", "note": "Its planes and directions are indexed in the four-atom, face-centred cell. A start with moments didn't settle or gave no result, so a lower magnetic state may be missed. It has moments in r²SCAN, unlike the bulk in these runs. r²SCAN tends to overestimate a metal's moments, so they may be too large or spurious.", "r²SCAN": 0.798, "PBEsol": 0.773, "RPBE": 0.708}, {"member": "0.69 nm, of Al3Ti3", "note": "Its planes and directions are indexed in the four-atom, face-centred cell. It has moments in r²SCAN, unlike the bulk in these runs. r²SCAN tends to overestimate a metal's moments, so they may be too large or spurious. The methods differ by over half on the largest moment, which is part of their spread. In PBEsol two starts ended in different states of the spins. ", "r²SCAN": 0.373, "PBEsol": 0.796, "RPBE": 0.558}, {"member": "0.92 nm, of Al4Ti4", "note": "Its planes and directions are indexed in the four-atom, face-centred cell. It has moments in r²SCAN, unlike the bulk in these runs. r²SCAN tends to overestimate a metal's moments, so they may be too large or spurious. The methods differ by over half on the largest moment, which is part of their spread.", "r²SCAN": 0.441, "PBEsol": 0.679, "RPBE": 0.524}, {"member": "1.16 nm, of Al5Ti5", "note": "Its planes and directions are indexed in the four-atom, face-centred cell. It has moments in r²SCAN, unlike the bulk in these runs. r²SCAN tends to overestimate a metal's moments, so they may be too large or spurious.", "r²SCAN": 0.42, "PBEsol": 0.616, "RPBE": 0.493}, {"member": "1.39 nm, of Al6Ti6", "note": "Its planes and directions are indexed in the four-atom, face-centred cell. A start with moments didn't settle or gave no result, so a lower magnetic state may be missed. It has moments in r²SCAN, unlike the bulk in these runs. r²SCAN tends to overestimate a metal's moments, so they may be too large or spurious.", "r²SCAN": 0.464, "PBEsol": 0.57, "RPBE": 0.479}, {"member": "1.85 nm, of Al8Ti8", "note": "Its planes and directions are indexed in the four-atom, face-centred cell. A start with moments didn't settle or gave no result, so a lower magnetic state may be missed. It has moments in r²SCAN, unlike the bulk in these runs. r²SCAN tends to overestimate a metal's moments, so they may be too large or spurious. The methods differ by over half on the largest moment, which is part of their spread.", "r²SCAN": 0.415, "PBEsol": 0.599, "RPBE": 0.508}, {"member": "2.31 nm, of Al10Ti10", "note": "Its planes and directions are indexed in the four-atom, face-centred cell. A start with moments didn't settle or gave no result, so a lower magnetic state may be missed. It has moments in r²SCAN, unlike the bulk in these runs. r²SCAN tends to overestimate a metal's moments, so they may be too large or spurious. The methods differ by over half on the largest moment, which is part of their spread.", "r²SCAN": 0.513, "PBEsol": 0.594, "RPBE": 0.526}, {"member": "3.01 nm, of Al13Ti13", "note": "Its planes and directions are indexed in the four-atom, face-centred cell. It has moments in r²SCAN, unlike the bulk in these runs. r²SCAN tends to overestimate a metal's moments, so they may be too large or spurious. The methods differ by over half on the largest moment, which is part of their spread.", "r²SCAN": 0.526, "PBEsol": 0.597, "RPBE": 0.543}, {"member": "3.93 nm, of Al17Ti17", "note": "Its planes and directions are indexed in the four-atom, face-centred cell. It has moments in r²SCAN, unlike the bulk in these runs. r²SCAN tends to overestimate a metal's moments, so they may be too large or spurious. The methods differ by over half on the largest moment, which is part of their spread. In r²SCAN two starts ended in different states of the spins. ", "r²SCAN": 0.542, "PBEsol": 0.61, "RPBE": 0.555}], "agreement": {"margin": 0.03, "all methods": {"on_each_member's_sign": {"agree": 10, "disagree": 0}, "on_each_pair's_order": {"agree": 17, "disagree": 11, "too_close_to_tell": 17}}, "PBEsol against r²SCAN": {"on_each_member's_sign": {"agree": 10, "disagree": 0}, "on_each_pair's_order": {"agree": 17, "disagree": 11, "too_close_to_tell": 17}, "mean_difference": 0.164, "mean_absolute_difference_as_percent_of_the_mean_size": 29.9, "mean_absolute_difference_in_changes_between_members_as_percent_of_their_mean_size": 64.2}, "RPBE against r²SCAN": {"on_each_member's_sign": {"agree": 10, "disagree": 0}, "on_each_pair's_order": {"agree": 26, "disagree": 5, "too_close_to_tell": 14}, "mean_difference": 0.0542, "mean_absolute_difference_as_percent_of_the_mean_size": 12.8, "mean_absolute_difference_in_changes_between_members_as_percent_of_their_mean_size": 37.4}}}, {"quantity": "the ballistic conductance per area along [11-2], in 1/(fΩ m²)", "methods_and_checks": ["Plane-wave DFT in VASP, for perfect, free-standing cuts through the crystal, relaxed in r²SCAN in their shortest repeat, and scaled to each other method's lattice. Sizes are nominal. The ballistic conductance counts the open channels at 300 K, and isn't a resistivity. It hasn't been checked against measurements."], "members": [{"member": "0.23 nm, of AlTi", "note": "Its planes and directions are indexed in the four-atom, face-centred cell. It has moments in r²SCAN, unlike the bulk in these runs. r²SCAN tends to overestimate a metal's moments, so they may be too large or spurious.", "r²SCAN": 0.577, "PBEsol": 0.833, "RPBE": 0.647}, {"member": "0.46 nm, of Al2Ti2", "note": "Its planes and directions are indexed in the four-atom, face-centred cell. A start with moments didn't settle or gave no result, so a lower magnetic state may be missed. It has moments in r²SCAN, unlike the bulk in these runs. r²SCAN tends to overestimate a metal's moments, so they may be too large or spurious.", "r²SCAN": 0.761, "PBEsol": 0.645, "RPBE": 0.668}, {"member": "0.69 nm, of Al3Ti3", "note": "Its planes and directions are indexed in the four-atom, face-centred cell. It has moments in r²SCAN, unlike the bulk in these runs. r²SCAN tends to overestimate a metal's moments, so they may be too large or spurious. The methods differ by over half on the largest moment, which is part of their spread. In PBEsol two starts ended in different states of the spins. ", "r²SCAN": 0.52, "PBEsol": 0.643, "RPBE": 0.539}, {"member": "0.92 nm, of Al4Ti4", "note": "Its planes and directions are indexed in the four-atom, face-centred cell. It has moments in r²SCAN, unlike the bulk in these runs. r²SCAN tends to overestimate a metal's moments, so they may be too large or spurious. The methods differ by over half on the largest moment, which is part of their spread.", "r²SCAN": 0.533, "PBEsol": 0.549, "RPBE": 0.473}, {"member": "1.16 nm, of Al5Ti5", "note": "Its planes and directions are indexed in the four-atom, face-centred cell. It has moments in r²SCAN, unlike the bulk in these runs. r²SCAN tends to overestimate a metal's moments, so they may be too large or spurious.", "r²SCAN": 0.464, "PBEsol": 0.503, "RPBE": 0.452}, {"member": "1.39 nm, of Al6Ti6", "note": "Its planes and directions are indexed in the four-atom, face-centred cell. A start with moments didn't settle or gave no result, so a lower magnetic state may be missed. It has moments in r²SCAN, unlike the bulk in these runs. r²SCAN tends to overestimate a metal's moments, so they may be too large or spurious.", "r²SCAN": 0.45, "PBEsol": 0.482, "RPBE": 0.431}, {"member": "1.85 nm, of Al8Ti8", "note": "Its planes and directions are indexed in the four-atom, face-centred cell. A start with moments didn't settle or gave no result, so a lower magnetic state may be missed. It has moments in r²SCAN, unlike the bulk in these runs. r²SCAN tends to overestimate a metal's moments, so they may be too large or spurious. The methods differ by over half on the largest moment, which is part of their spread.", "r²SCAN": 0.461, "PBEsol": 0.508, "RPBE": 0.469}, {"member": "2.31 nm, of Al10Ti10", "note": "Its planes and directions are indexed in the four-atom, face-centred cell. A start with moments didn't settle or gave no result, so a lower magnetic state may be missed. It has moments in r²SCAN, unlike the bulk in these runs. r²SCAN tends to overestimate a metal's moments, so they may be too large or spurious. The methods differ by over half on the largest moment, which is part of their spread.", "r²SCAN": 0.46, "PBEsol": 0.484, "RPBE": 0.447}, {"member": "3.01 nm, of Al13Ti13", "note": "Its planes and directions are indexed in the four-atom, face-centred cell. It has moments in r²SCAN, unlike the bulk in these runs. r²SCAN tends to overestimate a metal's moments, so they may be too large or spurious. The methods differ by over half on the largest moment, which is part of their spread.", "r²SCAN": 0.468, "PBEsol": 0.5, "RPBE": 0.464}, {"member": "3.93 nm, of Al17Ti17", "note": "Its planes and directions are indexed in the four-atom, face-centred cell. It has moments in r²SCAN, unlike the bulk in these runs. r²SCAN tends to overestimate a metal's moments, so they may be too large or spurious. The methods differ by over half on the largest moment, which is part of their spread. In r²SCAN two starts ended in different states of the spins. ", "r²SCAN": 0.477, "PBEsol": 0.512, "RPBE": 0.475}], "agreement": {"margin": 0.02, "all methods": {"on_each_member's_sign": {"agree": 10, "disagree": 0}, "on_each_pair's_order": {"agree": 25, "disagree": 1, "too_close_to_tell": 19}}, "PBEsol against r²SCAN": {"on_each_member's_sign": {"agree": 10, "disagree": 0}, "on_each_pair's_order": {"agree": 28, "disagree": 1, "too_close_to_tell": 16}, "mean_difference": 0.0488, "mean_absolute_difference_as_percent_of_the_mean_size": 13.9, "mean_absolute_difference_in_changes_between_members_as_percent_of_their_mean_size": 101.9}, "RPBE against r²SCAN": {"on_each_member's_sign": {"agree": 10, "disagree": 0}, "on_each_pair's_order": {"agree": 27, "disagree": 0, "too_close_to_tell": 18}, "mean_difference": -0.0106, "mean_absolute_difference_as_percent_of_the_mean_size": 5.8, "mean_absolute_difference_in_changes_between_members_as_percent_of_their_mean_size": 52.9}}}, {"quantity": "the excess energy over the bulk and any surplus element, for the nominal surface, as a mean of both faces, in J/m²", "methods_and_checks": ["Plane-wave DFT in VASP, for perfect, free-standing cuts through the crystal, relaxed in r²SCAN in their shortest repeat, and scaled to each other method's lattice. Sizes are nominal. The ballistic conductance counts the open channels at 300 K, and isn't a resistivity. It hasn't been checked against measurements."], "members": [{"member": "0.23 nm, of AlTi", "note": "Its planes and directions are indexed in the four-atom, face-centred cell. It has moments in r²SCAN, unlike the bulk in these runs. r²SCAN tends to overestimate a metal's moments, so they may be too large or spurious.", "r²SCAN": 1.8, "PBEsol": 1.99, "RPBE": 1.62}, {"member": "0.46 nm, of Al2Ti2", "note": "Its planes and directions are indexed in the four-atom, face-centred cell. A start with moments didn't settle or gave no result, so a lower magnetic state may be missed. It has moments in r²SCAN, unlike the bulk in these runs. r²SCAN tends to overestimate a metal's moments, so they may be too large or spurious.", "r²SCAN": 1.7, "PBEsol": 1.91, "RPBE": 1.54}, {"member": "0.69 nm, of Al3Ti3", "note": "Its planes and directions are indexed in the four-atom, face-centred cell. It has moments in r²SCAN, unlike the bulk in these runs. r²SCAN tends to overestimate a metal's moments, so they may be too large or spurious. The methods differ by over half on the largest moment, which is part of their spread. In PBEsol two starts ended in different states of the spins. ", "r²SCAN": 1.72, "PBEsol": 1.89, "RPBE": 1.55}, {"member": "0.92 nm, of Al4Ti4", "note": "Its planes and directions are indexed in the four-atom, face-centred cell. It has moments in r²SCAN, unlike the bulk in these runs. r²SCAN tends to overestimate a metal's moments, so they may be too large or spurious. The methods differ by over half on the largest moment, which is part of their spread.", "r²SCAN": 1.71, "PBEsol": 1.91, "RPBE": 1.57}, {"member": "1.16 nm, of Al5Ti5", "note": "Its planes and directions are indexed in the four-atom, face-centred cell. It has moments in r²SCAN, unlike the bulk in these runs. r²SCAN tends to overestimate a metal's moments, so they may be too large or spurious.", "r²SCAN": 1.68, "PBEsol": 1.9, "RPBE": 1.54}, {"member": "1.39 nm, of Al6Ti6", "note": "Its planes and directions are indexed in the four-atom, face-centred cell. A start with moments didn't settle or gave no result, so a lower magnetic state may be missed. It has moments in r²SCAN, unlike the bulk in these runs. r²SCAN tends to overestimate a metal's moments, so they may be too large or spurious.", "r²SCAN": 1.69, "PBEsol": 1.89, "RPBE": 1.54}, {"member": "1.85 nm, of Al8Ti8", "note": "Its planes and directions are indexed in the four-atom, face-centred cell. A start with moments didn't settle or gave no result, so a lower magnetic state may be missed. It has moments in r²SCAN, unlike the bulk in these runs. r²SCAN tends to overestimate a metal's moments, so they may be too large or spurious. The methods differ by over half on the largest moment, which is part of their spread.", "r²SCAN": 1.68, "PBEsol": 1.89, "RPBE": 1.54}, {"member": "2.31 nm, of Al10Ti10", "note": "Its planes and directions are indexed in the four-atom, face-centred cell. A start with moments didn't settle or gave no result, so a lower magnetic state may be missed. It has moments in r²SCAN, unlike the bulk in these runs. r²SCAN tends to overestimate a metal's moments, so they may be too large or spurious. The methods differ by over half on the largest moment, which is part of their spread.", "r²SCAN": 1.69, "PBEsol": 1.89, "RPBE": 1.54}, {"member": "3.01 nm, of Al13Ti13", "note": "Its planes and directions are indexed in the four-atom, face-centred cell. It has moments in r²SCAN, unlike the bulk in these runs. r²SCAN tends to overestimate a metal's moments, so they may be too large or spurious. The methods differ by over half on the largest moment, which is part of their spread.", "r²SCAN": 1.69, "PBEsol": 1.89, "RPBE": 1.54}, {"member": "3.93 nm, of Al17Ti17", "note": "Its planes and directions are indexed in the four-atom, face-centred cell. It has moments in r²SCAN, unlike the bulk in these runs. r²SCAN tends to overestimate a metal's moments, so they may be too large or spurious. The methods differ by over half on the largest moment, which is part of their spread. In r²SCAN two starts ended in different states of the spins. ", "r²SCAN": 1.68, "PBEsol": 1.9, "RPBE": 1.54}], "agreement": {"margin": 0.03, "all methods": {"on_each_member's_sign": {"agree": 10, "disagree": 0}, "on_each_pair's_order": {"agree": 9, "disagree": 0, "too_close_to_tell": 36}}, "PBEsol against r²SCAN": {"on_each_member's_sign": {"agree": 10, "disagree": 0}, "on_each_pair's_order": {"agree": 9, "disagree": 0, "too_close_to_tell": 36}, "mean_difference": 0.202, "mean_absolute_difference_as_percent_of_the_mean_size": 11.9, "mean_absolute_difference_in_changes_between_members_as_percent_of_their_mean_size": 48.1}, "RPBE against r²SCAN": {"on_each_member's_sign": {"agree": 10, "disagree": 0}, "on_each_pair's_order": {"agree": 9, "disagree": 0, "too_close_to_tell": 36}, "mean_difference": -0.152, "mean_absolute_difference_as_percent_of_the_mean_size": 8.9, "mean_absolute_difference_in_changes_between_members_as_percent_of_their_mean_size": 45.5}}}]}